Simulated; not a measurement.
{"formula": "La5Co2Te2", "space_group": "Cmcm", "property": "altermagnetism and spin splitting", "method": {"name": "r²SCAN+rVV10", "program": "dft", "known_error": "Its classing of a given order agreed with a second analysis for all 137 antiferromagnets in our tests, so it is as sure as the calculated order and structure."}, "notes": ["These values belong to the calculated collinear order, which may well not be the real one, and another order would have others.", "The values leave out spin–orbit coupling.", "The remaining notes are on the crystal's structure and ground state.", "r²SCAN+rVV10 can give a metal moments that are too large, or that the real one lacks, and can choose the wrong order."], "structure": {"cell": {"a": 4.121, "b": 16.168, "c": 15.629}, "sites": [["La", "4c", 0, 0.1026, 0.25], ["La", "8f", 0, 0.2454, 0.6233], ["La", "8f", 0, 0.4591, 0.1206], ["Co", "4c", 0, 0.3286, 0.25], ["Co", "4c", 0, 0.8924, 0.25], ["Te", "8f", 0, 0.1137, 0.0398]], "relaxed_in": "r²SCAN+rVV10", "starting_structure": "a guess, made by putting other elements into another crystal's structure, and relaxing or resizing it with learned potentials"}, "values": {"is_altermagnet": false, "largest_spin_moment_within_a_sphere_μB": 1.59}, "ground_state": {"method": "r²SCAN+rVV10", "program": "dft", "energy_above_hull_meV_per_atom": 54, "magnetic_order": "antiferromagnetic"}, "notes_on_the_results": {"notes": ["In the calculated order, spins are parallel out to 6.27 Å, and opposed in all of the Co1–Co2 pairs at 7.05 Å and in all at 8.17 Å. An element's sites are numbered as they come in the structure. The real crystal's pattern can be another.", "It isn't an altermagnet, since a translation takes one spin's atoms to the other's, which makes the two spins' bands the same at every k-point. None of the orders that were searched is one."]}}